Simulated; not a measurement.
{"formula": "Zr3V2Ga6", "space_group": "Pmmn", "property": "magnetic ground state among collinear orders", "method": {"name": "r²SCAN", "program": "dft", "known_error": "On metals of V to Ni other than oxides and halides in our tests, it told rightly whether a magnet has a net moment or is an antiferromagnet in 82 of 96, made strong magnets' net moments 14% too large on average, and gave moments to 13 of 22 that have no magnetic order. Its competing phases and elements may have used any of our builds. Put on one zero, their energies agreed within 0.13 meV per atom in nine of ten, but about one magnetic run in fifty ended in another state."}, "notes": ["The moments are spins alone, and a site's is that within a sphere whose radius is about 0.4 of its atom's shortest bond.", "Plain r²SCAN's moments in the antiferromagnetic metals that we tested were about right where the measured ones are large, but 1 to 2 μB too high where those are about 2 μB or less. Plain r²SCAN also gives moments, small or large, to many metals that have no magnetic order."], "caution": "Some of these results are doubtful; see the notes after them.", "structure": {"origin_choice": 2, "cell": {"a": 5.448, "b": 8.868, "c": 7.799}, "sites": [["Zr", "2a", 0.25, 0.25, 0.2262], ["Zr", "4e", 0.25, 0.529, 0.6468], ["V", "4c", 0, 0, 0], ["Ga", "2a", 0.25, 0.25, 0.8688], ["Ga", "2b", 0.25, 0.75, 0.9281], ["Ga", "4e", 0.25, 0.5605, 0.273], ["Ga", "4f", 0.0097, 0.25, 0.5468]], "relaxed_in": "r²SCAN", "starting_structure": "a guess, made by putting other elements into another crystal's structure, and relaxing or resizing it with learned potentials"}, "values": {"magnetic_order": "antiferromagnetic", "kind_of_order_is_decided_in_this_method": true, "net_moment_μB_per_formula_unit": 0.0, "site_moments_μB": {"V": [1.66, -1.66]}, "list_of_orders": [{"order": "the ground state's order (spins opposed in all of the V–V pairs at 2.72 Å, none at 4.43 Å and none at 7.80 Å)", "energy_meV_per_magnetic_atom": -146}, {"order": "spins opposed in all of the V–V pairs at 2.72 Å, none at 4.43 Å and all at 7.80 Å", "energy_meV_per_magnetic_atom": -120}, {"order": "spins opposed in all of the V–V pairs at 2.72 Å, all at 4.43 Å and none at 7.80 Å", "energy_meV_per_magnetic_atom": -105}, {"order": "spins opposed in half of the V–V pairs at 2.72 Å, half at 4.43 Å and all at 7.80 Å", "energy_meV_per_magnetic_atom": -37}, {"order": "parallel spins (0.7 μB on V)", "energy_meV_per_magnetic_atom": 0}]}, "ground_state": {"method": "r²SCAN", "program": "dft", "energy_above_hull_meV_per_atom": 15}, "notes_on_the_results": {"notes": ["By their coarse meshes of k-points, the list's energies can be several meV off.", "Spins are opposed in all of the V–V pairs at 2.72 Å. The spins form alternating (100) layers, 2.7 Å apart. Only some starts reach its moments, and DFT often gives such a metal moments that the real one lacks, so this one's may not be real.", "This is the lowest state found from 31 collinear starts. The list's distances and energies, per V, are from rougher runs with fewer k-points, on one structure close to the final one. With the two compared states relaxed and with the full k-points, this state lies 130 meV per V below the state without moments. The list leaves out further states, from −31 up."]}}